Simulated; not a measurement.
{"formula": "Ca4GeSi", "space_group": "R-3m", "property": "elastic stiffness", "method": {"name": "r²SCAN, from the stresses under strains of about 1% with the atoms relaxed, at 0 K", "program": "dft", "known_error": "In our tests of r²SCAN on semiconductors and insulators without moments, the bulk modulus was typically 6% from the measured one (167 crystals), and the shear modulus 4%, mostly too high (57)."}, "notes": ["The constants are the independent ones, in Voigt's notation, with x along a and y in the plane of a and b.", "The first three moduli are a polycrystal's, as Hill's means of Reuss's and Voigt's bounds, and they give the sound speeds and the Debye temperature. The hydrostatic bulk modulus is a single crystal's, in the limit of zero pressure. The minimum conductivity is Cahill's estimate of what vibrations alone would carry in the same solid fully disordered, at high temperature, and isn't the crystal's.", "An elastically stable crystal can still have unstable vibrations."], "structure": {"cell": {"a": 5.068, "c": 24.827}, "sites": [["Ca", "6c", 0, 0, 0.1251], ["Ca", "6c", 0, 0, 0.3751], ["Ge", "3a", 0, 0, 0], ["Si", "3b", 0, 0, 0.5]], "relaxed_in": "r²SCAN", "starting_structure": "a guess, made by putting other elements into another crystal's structure, and relaxing or resizing it with learned potentials"}, "values": {"bulk_modulus_GPa": 38.6, "shear_modulus_GPa": 27.1, "young_modulus_GPa": 65.9, "poisson_ratio": 0.22, "elastically_stable": true, "elastic_constants_GPa": {"C11": 72.9, "C12": 18.9, "C13": 23.9, "C33": 67.7, "C44": 32.0, "C14": 7.1}, "density_g_per_cm3": 2.35, "hydrostatic_bulk_modulus_GPa": 38.6, "bulk_modulus_bounds_GPa": [38.6, 38.6], "shear_modulus_bounds_GPa": [26.2, 28.0], "universal_anisotropy_index": 0.34, "bulk_over_shear_modulus": 1.42, "young_moduli_along_x_y_z_GPa": [60.6, 60.6, 55.3], "linear_compressibilities_along_x_y_z_per_TPa": [8.63, 8.63, 8.67], "longitudinal_sound_speed_km_per_s": 5.63, "transverse_sound_speed_km_per_s": 3.39, "mean_sound_speed_km_per_s": 3.75, "debye_temperature_K": 357, "minimum_lattice_thermal_conductivity_W_per_m_K": 0.7}, "ground_state": {"method": "r²SCAN", "program": "dft", "energy_above_hull_meV_per_atom": 0, "magnetic_order": "none"}, "notes_on_the_results": {"notes": ["The remaining notes are on the crystal's structure and ground state.", "At its size, the gap in r²SCAN is typically 20 to 40% too narrow, by our tests, and can be under half the real one."]}, "run_times": {"this_property": ["r²SCAN relaxation in a fixed cell for the elastic constants, 4 runs (6 atoms, 256 k-points, 2 steps): 8 to 11 s each on 16 vCPUs (AMD EPYC), summing to 39 s."]}}